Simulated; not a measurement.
{"formula": "Fr2GeSe3", "space_group": "C2/m", "property": "relaxed structure and formation energy", "method": {"name": "r²SCAN+rVV10", "program": "dft", "known_error": "On compounds with a large volume per atom in our tests, it missed measured formation enthalpies by 0.06 eV per atom and volumes by 1.7% on average."}, "notes": ["A learned potential took the relaxation's first steps, and DFT finished it. No distortion of lower symmetry was looked for, except any that an order of spins or orbitals brings, so the crystal may be unstable against one.", "The values with spin–orbit coupling rest on a further run, with no atom moved. All the others leave it out.", "The hull is built from a list of measured and predicted phases of these elements, in the same method. Most of those were relaxed by a learned potential and then loosely by DFT, which in a few left the potential's cell as it was.", "A label such as Fr1 counts that element's sites, in the structure's order.", "Nearly all the compounds of Fr from which the hull is built are copies of like elements' compounds, so a missing competing phase is likelier than usual.", "Francium has no stable isotope, so this crystal is radioactive.", "The gap in r²SCAN+rVV10 is typically 20 to 30% too narrow, by our tests."], "values": {"formation_energy_eV_per_atom": -1.026, "energy_above_hull_meV_per_atom": 0, "band_gap_eV": 2.03, "gap_is_direct": false, "least_direct_gap_eV": 2.14, "density_g_per_cm3": 5.42, "volume_Å3_per_atom": 38.57, "magnetic_order": "none", "formation_energy_with_spin_orbit_eV_per_atom": -1.029, "band_gap_with_spin_orbit_eV": 2.02, "least_direct_gap_with_spin_orbit_eV": 2.08, "dimensions_of_bonding": 3, "is_polar": false, "nearest_neighbours_Å": {"Ge–Se": 2.3, "Fr–Se": 3.59}, "neighbours": {"Fr1": "7 Se at 3.59 to 3.79 Å", "Fr2": "7 Se at 3.65 to 4.08 Å [2 more Se at 4.56 Å]", "Ge": "4 Se (2 at 2.30 and 2 at 2.45 Å) [GeSe₄ tetrahedron, angles 94 to 116°]", "Se1": "2 Ge at 2.45 Å (86° apart) and 4 Fr (2 at 3.79 and 2 at 4.08 Å)", "Se2": "1 Ge at 2.30 Å and 5 Fr at 3.59 to 3.80 Å", "Se3": "1 Ge at 2.30 Å and 5 Fr at 3.65 to 3.83 Å"}, "shortest_distances_of_other_pairs_Å": {"Ge–Ge": 3.35}, "lowest_mixture_of_other_formulas": [{"formula": "Fr3GeSe3", "space_group": "C2/c", "share_of_atoms": 0.467, "formation_energy_eV_per_atom": -1.143, "structure_is_by_analogy": true}, {"formula": "Fr2Ge2Se5", "space_group": "C2/c", "share_of_atoms": 0.3, "formation_energy_eV_per_atom": -0.815, "structure_is_by_analogy": true}, {"formula": "Fr2GeSe4", "space_group": "C2/m", "share_of_atoms": 0.233, "formation_energy_eV_per_atom": -0.902, "structure_is_by_analogy": true}], "energy_above_that_mixture_meV_per_atom": -38}, "structure": {"cell": {"a": 14.235, "b": 7.511, "c": 10.377, "beta": 123.47}, "sites": [["Fr", "4i", 0.0836, 0, 0.3598], ["Fr", "4i", 0.2978, 0, 0.1782], ["Ge", "4i", 0.3859, 0, 0.8186], ["Se", "4g", 0, 0.2627, 0], ["Se", "4i", 0.2083, 0, 0.773], ["Se", "4i", 0.3948, 0, 0.604]], "relaxed_in": "r²SCAN+rVV10", "before_relaxation": {"source": "a guess, made by putting other elements into another crystal's structure, with its cell estimated from like compounds, by learned potentials and a fit to DFT's volumes", "space_group": "C2/m", "cell": {"a": 14.704, "b": 7.578, "c": 10.661, "beta": 125.02}, "sites": [["Fr", "4i", 0.0824, 0, 0.3644], ["Fr", "4i", 0.3006, 0, 0.1803], ["Ge", "4i", 0.3844, 0, 0.8189], ["Se", "4g", 0, 0.2585, 0], ["Se", "4i", 0.2088, 0, 0.7746], ["Se", "4i", 0.3904, 0, 0.6044]]}}, "notes_on_the_results": {"notes": ["Through its 4 Se, Ge shares an edge with 1 Ge. That count leaves out Fr.", "The formation energy is relative to bcc Fr (a calculated form, as the solid has never been made), diamond Ge and trigonal Se.", "Another structure of this formula, one built by analogy with a form of K₂GeSe₃, in space group P-1, lies 1 meV per atom above the crystal, which counts as a tie, and has nearly the same volume.", "The relaxed crystal is itself among the listed phases, one built by analogy with a form of Cs₂GeSe₃.", "No moments survive from a start with parallel spins.", "The band gap is indirect, from Γ to the zone-boundary point k = (1, 0, −0.5). The least direct gap lies at a point near k = (0.89, 0, −0.36). Here k is in the reciprocal axes of the conventional cell."]}, "run_times": {"relaxation_and_ground_state": ["The learned potential PET-MAD, first guess at the structure, which DFT may not use (12 atoms): 11 s on 4 vCPUs (Intel Xeon).", "r²SCAN+rVV10 single point, 2 runs (12 atoms): 60 s (16 k-points) and 2.8 min (3×3×3 k-mesh, spin-polarised) on 4 vCPUs (Intel Xeon).", "r²SCAN+rVV10 relaxation, 2 runs (12 atoms): 68 s (96 k-points, 2 steps) and 1.9 min (3×3×3 k-mesh, 9 steps) on 16 vCPUs (Intel Xeon).", "r²SCAN+rVV10 single point with band energies, 3 runs (12 atoms, 3×3×3 k-mesh): from 19 s (bands at 22 k-points) to 39 s (bands at 65 k-points) on 16 vCPUs (Intel Xeon), summing to 96 s.", "r²SCAN+rVV10+SOC single point with band energies (12 atoms, 16 k-points, bands at 12 k-points): 2.1 min on 16 vCPUs (Intel Xeon).", "Together these used 2.1 vCPU-hours."]}}